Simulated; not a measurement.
{"material": "I4/mmm CsAuCl₃(112) on P-3m1 SbTe(0001)", "family": "junctions of semiconductors and insulators", "design": {"substrate": "SbTe", "film": "CsAuCl3", "fit": 1}, "method": "Our DFT code. r²SCAN+rVV10 with PAW at 480 eV and a dipole correction, on two stoichiometric slabs that meet at one interface, in vacuum. A metal's slab is about 12 Å thick, and another's about 18 to 22 Å, or less in the densest crystals. The learned potential PET-MAD, with D3, thins the strained film, relaxes each slab's far face, and searches the placings of a few stored endings. It moves a magnetic metal, and some other magnets, only as a whole, and those thin as a usual metal does. For up to three pairs of endings, DFT then relaxes up to 6 Å on each side of the interface, with the rest of the film rigid, and the same atoms of each slab alone. The values are those of the pair with the highest work of separation less the cost of its two cuts, which is the potential's less what the bare slabs gain in DFT. Band edges are the unstrained bulk crystals' in HSE06, plus spin–orbit shifts from r²SCAN in VASP where an element is as heavy as Cu (in a magnet, only with Se, Br, Te or I). They are lined up by the atoms' potentials in each slab's middle, and followed to the interface along any field there. Where a metal's carriers enter r²SCAN's own bands, they are read just behind the relaxed atoms. The crystals were relaxed once beforehand in VASP's r²SCAN+rVV10, and PET-MAD ranked their faces.", "check_against_measurements": {"summary": "The valence offsets were compared with published measurements on 103 pairs, whatever face was measured, and the conduction offsets on 40, many of them derived from measured gaps. They were 0.91 and 0.93 eV off (root mean square). Half of the valence offsets were within 0.38 eV, but 19 missed by over 1 eV, and the worst by 3.9 eV. Sorted afterwards, those with a face that is said to be made neutral by a partly filled plane, or with a warning of a field, did no better than predicting no change, and those with a gap of over 6 eV were about 1.2 eV off. The work and the dipole are unchecked. About a fifth of the library was added after this comparison: most of its magnets, ordered alloys and semimetals, every crystal of over 24 atoms, and those with Pr, Nd or a noble gas.", "properties": {"valence offset": {"bar": "missed, with a mean error in a change of 0.92 eV, against a bar of 0.35 and 1.76 for predicting no change", "least_change_taken_as_resolved": "0.95 eV"}, "conduction offset": {"bar": "missed, with a mean error in a change of 0.70 eV, against a bar of 0.35 and 1.42 for predicting no change", "least_change_taken_as_resolved": "0.95 eV"}}}, "known_limit": "Our DFT code often warns that a k-mesh, which is shifted off Γ, lacks the crystal's symmetry. For 107 bulk crystals with that warning, the HSE06 gaps were within 0.1 eV of VASP's. Its effect on the slabs is untested.", "no_result": "The band edges of bulk SbTe couldn't be calculated, so no DFT was run on the interface. The electrons did not reach self-consistency.", "run_times": ["r²SCAN+rVV10 potentials and edges of a bulk crystal in our DFT code, 2 runs (10 to 12 atoms): 6 to 8 s each on 16 vCPUs (AMD EPYC).", "HSE06 band edges of a bulk crystal in our DFT code, 2 runs (10 to 12 atoms): 12 to 38 s each on 16 vCPUs (AMD EPYC).", "structure search with the learned potential PET-MAD and D3 (240 atoms): 438 s on 16 vCPUs (AMD EPYC)."]}